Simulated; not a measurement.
{"formula": "Ca4IrIn", "space_group": "P-1", "property": "plasma frequency and Fermi velocity", "method": {"name": "r²SCAN", "program": "The DFT code and BoltzTraP2 26.3.1", "known_error": "In our tests on 28 metals, its plasma frequencies missed the measured ones by 13% in the median and were mostly too high, most of all in the magnets Fe and FeSn, at 1.7 and 2.6 times the measured."}, "notes": ["BoltzTraP2 interpolated the bands from 2468 irreducible k-points. The sums over the Fermi surface are at 300 K, without spin–orbit coupling. The plasma frequency is Drude's, unscreened. All electrons are taken to have one mean free path λ, which isn't calculated. Correlations that make electrons heavier are left out."], "caution": "The crystal's structure or ground state is in some doubt; see the notes after the results.", "values": {"plasma_frequency_eV": 2.17, "rms_fermi_velocity_1e5_m_per_s": 3.66, "resistivity_times_mean_free_path_1e-16_ohm_m2": 41.2, "lowest_plasma_frequency_eV": 1.85, "highest_plasma_frequency_eV": 2.58, "resistivity_times_mean_free_path_along_best_axis_1e-16_ohm_m2": 31.3, "resistivity_times_mean_free_path_along_worst_axis_1e-16_ohm_m2": 52.4}, "structure": {"cell": {"a": 6.08, "b": 7.997, "c": 8.482, "alpha": 113.41, "beta": 102.84, "gamma": 98.42}, "sites": [["Ca", "2i", 0.0415, 0.2761, 0.4617], ["Ca", "2i", 0.1406, 0.2003, 0.8377], ["Ca", "2i", 0.362, 0.6243, 0.2712], ["Ca", "2i", 0.4236, 0.0737, 0.218], ["Ir", "2i", 0.285, 0.0023, 0.4986], ["In", "2i", 0.2244, 0.6446, 0.8741]], "relaxed_in": "r²SCAN", "starting_structure": "a guess, made by putting other elements into another crystal's structure, and relaxing or resizing it with learned potentials"}, "ground_state": {"method": "r²SCAN", "program": "dft", "energy_above_hull_meV_per_atom": 0, "magnetic_order": "none"}, "notes_on_the_results": {"notes": ["The plasma frequency is 2.58 eV at 24° from [10−1], 2.01 at 21° from [1−10] and 1.85 at 20° from [101], with a root mean square of 2.17. On their own k-mesh, these sums have 0.40 states per eV and atom at the Fermi level.", "The resistivity times λ is 31.3 × 10⁻¹⁶ Ω m² at 23° from [10−1], 45.8 at 22° from the normal to the ac plane and 52.4 at 10° from [101], with a harmonic mean of 41.2.", "The remaining notes are on the crystal's structure and ground state.", "Learned potentials relaxed some other structures of this formula and put them higher, and DFT didn't calculate them, so one may still be lower."]}, "run_times": {"this_property": ["r²SCAN single point with band energies, 8 runs (12 atoms, 175 k-points): from 23 s (bands at 309 k-points) to 63 s (bands at 1,234 k-points) on 16 vCPUs (AMD EPYC), summing to 5.1 min.", "BoltzTraP2, band interpolation and Boltzmann transport, 4 runs (12 atoms, 6 bands): from 3 s (106 irreducible k-points) to 37 s (2,468 irreducible k-points) on 4 vCPUs (AMD EPYC), summing to 48 s.", "Together these used 85 vCPU-minutes."]}}